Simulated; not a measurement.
{"material": "P2₁/m HfSe₃(001) on Ibam SiSe₂(110)", "family": "junctions of semiconductors and insulators", "design": {"substrate": "SiSe2", "film": "HfSe3", "fit": 1}, "method": "One abrupt interface between two stoichiometric slabs in vacuum, at 0 K, with the film strained to the substrate. Indices are on the axes of each space group's standard setting. Each crystal was relaxed beforehand in r²SCAN+rVV10 in VASP. The learned potential PET-MAD ranked its faces and endings, and with D3 chose the arrangement, and but for magnetic metals and some other magnets set the film's thinning and inner displacements and each slab's far face, which DFT holds as they are. r²SCAN+rVV10 in our DFT code (PAW, 480 eV, dipole correction) relaxed up to 6 Å on each side of the interface, and the same atoms of each slab alone, for up to three pairs of endings. The values are those of the pair with the highest work of separation less the cost of its two cuts, which is the potential's less what the bare slabs gain in DFT. Band edges are those of the unstrained bulk crystals in HSE06, plus any spin–orbit shift from r²SCAN in VASP, lined up by the atoms' potentials in each slab's middle, and followed to the interface along any field there.", "check_against_measurements": {"summary": "The valence offsets were compared with published measurements on 103 pairs, whatever face was measured, and the conduction offsets on 40, many of them derived from measured gaps. They were 0.91 and 0.93 eV off (root mean square). Half of the valence offsets were within 0.38 eV, but 19 missed by over 1 eV, and the worst by 3.9 eV. Sorted afterwards, those with a face that is said to be made neutral by a partly filled plane, or with a warning of a field, did no better than predicting no change, and those with a gap of over 6 eV were about 1.2 eV off. The work and the dipole are unchecked. About a fifth of the library was added after this comparison: most of its magnets, ordered alloys and semimetals, every crystal of over 24 atoms, and those with Pr, Nd or a noble gas.", "properties": {"valence offset": {"bar": "missed, with a mean error in a change of 0.92 eV, against a bar of 0.35 and 1.76 for predicting no change", "least_change_taken_as_resolved": "0.95 eV"}, "conduction offset": {"bar": "missed, with a mean error in a change of 0.70 eV, against a bar of 0.35 and 1.42 for predicting no change", "least_change_taken_as_resolved": "0.95 eV"}}}, "known_limit": "Our DFT code often warns that a k-mesh, which is shifted off Γ, lacks the crystal's symmetry. For 107 bulk crystals with that warning, the HSE06 gaps were within 0.1 eV of VASP's. Its effect on the slabs is untested.", "warnings": ["Nothing tests how far the two crystals would react in time, or whether this interface could be grown. Other faces, endings or oxygen contents can give very different values."], "substrate": {"formula": "SiSe2", "space_group": "Ibam", "lattice_lengths_A": [6.008, 9.642, 5.851], "face": "(110)", "cells_in_the_ending": 1, "outer_planes_before_relaxing": "Se, Se at 1.3 Å, Si₂ at 1.7 Å, Se at 2.2 Å", "on_the_relaxed_bare_face": "each element's outermost atom lies at a depth of 0.0 Å for Se and 1.7 Å for Si", "hse06_gap_eV": 2.66, "r2scan_rvv10_gap_without_spin_orbit_coupling_eV": 2.04, "spin_orbit_coupling_included": true, "bare_ionisation_energy_eV": 6.19, "bare_electron_affinity_eV": 3.53}, "film": {"formula": "HfSe3", "space_group": "P2_1/m", "lattice_lengths_A": [5.377, 3.723, 9.495], "face": "(001)", "cells_in_the_ending": 1, "outer_planes_before_relaxing": "Se₂, Hf at 1.6 Å, Se at 2.6 Å", "on_the_relaxed_bare_face": "each element's outermost atom lies at a depth of 0.0 Å for Se and 1.6 Å for Hf", "note": "The lattice lengths are the unstrained crystal's, and the bare levels the strained film's.", "hse06_gap_eV": 0.83, "r2scan_rvv10_gap_without_spin_orbit_coupling_eV": 0.45, "spin_orbit_coupling_included": true, "bare_ionisation_energy_eV": 5.66, "bare_electron_affinity_eV": 4.83}, "fit": "5 cells of HfSe₃(001) on 3 of SiSe₂(110), with [1-10] along [1-11], in 99.7 Å² and 192 atoms; the film is strained by +3.2% and −3.5% in the plane and +0.0% along its normal", "values": {"valence_offset_eV": 0.53, "conduction_offset_eV": -1.3, "work_of_separation_J_per_m2": 0.19, "shortest_distance_across_A": 3.46, "interface_dipole_eV": 0.01, "alignment": "straddling (type I), with the lower conduction edge in HfSe₃ and the higher valence edge in HfSe₃"}, "standard_errors": {}, "definitions": {"valence_offset_eV": "The film's valence edge less the substrate's.", "conduction_offset_eV": "The film's conduction edge less the substrate's.", "work_of_separation_J_per_m2": "The energy to part the interface into two relaxed slabs, with the film still strained.", "shortest_distance_across_A": "The shortest distance between an atom of the substrate and one of the film.", "interface_dipole_eV": "How far joining raises the film's levels against the substrate's, from where a common vacuum level puts them."}, "search": ["the learned potential PET-MAD, with D3's dispersion, relaxed 32 placings, and has a work of separation of 0.19 J/m² for this one", "SiSe₂ ends, before relaxing and in one cell of its face, in Se, Se at 1.3 Å, Si₂ at 1.7 Å, Se at 2.2 Å", "HfSe₃ ends, before relaxing and in one cell of its face, in Se₂, Hf at 1.6 Å, Se at 2.6 Å"], "other_endings": [], "bonding": "shortest distance across 3.46 Å (Se–Se, the film's atom first); contacts within 1.17 times their covalent radii and 0.7 Å of both atoms' shortest: none", "structure": {"cell_A": [[2.925, 5.68, 0.0], [-14.627, 5.68, 0.0], [0.0, 0.0, 60.48]], "symbols": "Se Se Si Si Se Se Se Se Si Si Se Se Se Se Si Si Se Se Se Se Si Si Se Se Se Se Si Si Se Se Se Se Si Si Se Se Se Se Si Si Se Se Se Se Si Si Se Se Se Se Si Si Se Se Se Se Si Si Se Se Se Se Si Si Se Se Se Se Si Si Se Se Se Se Hf Se Se Hf Se Se Se Se Hf Se Se Hf Se Se Se Se Hf Se Se Hf Se Se Se Se Hf Se Se Hf Se Se Se Se Hf Se Se Hf Se Se Se Se Hf Se Se Hf Se Se Se Se Hf Se Se Hf Se Se Se Se Hf Se Se Hf Se Se Se Se Hf Se Se Hf Se Se Se Se Hf Se Se Hf Se Se Se Se Hf Se Se Hf Se Se Se Se Hf Se Se Hf Se Se Se Se Hf Se Se Hf Se Se Se Se Hf Se Se Hf Se Se Se Se Hf Se Se Hf Se Se", "substrate_atoms": 72, "positions_from_the_learned_potential_A": [[-8.79, 9.25, 6.85], [-8.8, 5.56, 8.19], [-10.26, 9.53, 8.57], [-7.33, 9.53, 8.57], [-5.87, 7.82, 8.92], [-8.79, 9.81, 10.3], [-8.78, 6.02, 11.97], [-5.85, 8.05, 13.23], [-4.39, 6.35, 13.69], [-7.31, 6.35, 13.69], [-11.7, 4.66, 14.15], [-8.78, 6.69, 15.41], [-5.85, 8.52, 17.07], [-11.7, 4.87, 18.33], [-7.31, 8.86, 18.79], [-10.24, 8.86, 18.79], [-8.78, 7.16, 19.25], [-8.78, 3.51, 20.51], [-11.75, 5.32, 22.26], [-8.79, 7.29, 23.61], [-7.34, 5.56, 23.9], [-4.41, 5.6, 23.8], [-8.82, 3.87, 24.35], [-5.82, 5.79, 25.57], [-0.02, 3.57, 6.85], [-11.72, 11.24, 8.19], [-1.48, 3.85, 8.57], [1.44, 3.85, 8.57], [-11.72, 7.82, 8.92], [-0.02, 4.13, 10.3], [0.0, 0.34, 11.97], [-11.7, 8.05, 13.23], [-10.24, 6.35, 13.69], [-13.16, 6.35, 13.69], [-0.0, 4.66, 14.15], [0.0, 1.01, 15.41], [-11.7, 8.52, 17.07], [-0.0, 4.87, 18.33], [1.46, 3.18, 18.79], [-1.46, 3.18, 18.79], [0.0, 1.48, 19.25], [-11.7, 9.19, 20.51], [0.05, 5.41, 22.15], [0.02, 1.73, 23.63], [-13.19, 5.66, 24.0], [-10.27, 5.59, 23.97], [-11.78, 9.69, 24.44], [-11.71, 5.93, 25.7], [-5.87, 3.57, 6.85], [-2.94, 5.56, 8.19], [-7.33, 3.85, 8.57], [-4.41, 3.85, 8.57], [-2.95, 2.14, 8.92], [-5.87, 4.13, 10.3], [-2.93, 6.02, 11.97], [-2.93, 2.37, 13.23], [-1.46, 0.67, 13.69], [-1.46, 6.35, 13.69], [-5.85, 4.66, 14.15], [-2.93, 6.69, 15.41], [-2.93, 2.84, 17.07], [-5.85, 4.87, 18.33], [-4.39, 3.18, 18.79], [-7.31, 3.18, 18.79], [-2.93, 7.16, 19.25], [-2.93, 3.51, 20.51], [-5.93, 5.31, 22.12], [-3.01, 7.35, 23.38], [-1.49, 5.7, 23.8], [1.43, 5.74, 23.94], [-2.89, 3.95, 24.21], [-0.11, 6.12, 25.56], [-10.55, 10.76, 53.63], [-10.88, 6.24, 53.6], [-8.96, 5.09, 52.04], [-8.38, 9.63, 50.99], [-9.84, 6.79, 50.08], [-12.18, 5.66, 49.05], [-10.29, 4.58, 47.47], [-9.37, 9.02, 47.43], [-9.9, 6.87, 44.21], [-11.93, 5.66, 44.2], [-10.04, 4.57, 42.61], [-9.46, 9.11, 41.58], [-10.92, 6.27, 40.66], [-10.33, 10.82, 39.63], [-8.44, 9.74, 38.05], [-8.69, 5.09, 38.01], [-10.98, 6.35, 34.79], [-13.0, 5.14, 34.78], [-8.19, 9.73, 33.19], [-8.77, 5.19, 32.15], [-11.99, 5.75, 31.24], [-9.66, 6.89, 30.19], [-9.54, 9.09, 28.52], [-9.87, 4.61, 28.7], [-8.8, 7.35, 53.63], [-6.2, 8.51, 53.6], [-4.28, 7.36, 52.04], [-6.62, 6.23, 50.99], [-8.09, 3.39, 50.08], [-7.5, 7.93, 49.05], [-5.61, 6.85, 47.47], [-7.61, 5.61, 47.43], [-8.15, 3.46, 44.21], [-7.25, 7.93, 44.2], [-5.36, 6.84, 42.61], [-7.7, 5.7, 41.58], [-6.24, 8.54, 40.66], [-8.58, 7.41, 39.63], [-6.68, 6.33, 38.05], [-4.01, 7.36, 38.01], [-6.3, 8.62, 34.79], [-8.32, 7.41, 34.78], [-6.43, 6.32, 33.19], [-4.08, 7.46, 32.15], [-7.31, 8.02, 31.24], [-7.89, 3.49, 30.2], [-7.79, 5.71, 28.53], [-5.21, 6.9, 28.77], [-2.36, 6.21, 53.63], [-2.69, 1.69, 53.6], [-0.77, 0.54, 52.04], [-0.19, 5.09, 50.99], [-1.65, 2.25, 50.08], [-1.07, 6.79, 49.05], [0.83, 5.71, 47.47], [-1.18, 4.47, 47.43], [-1.71, 2.33, 44.21], [-0.81, 6.8, 44.2], [1.08, 5.7, 42.61], [-1.26, 4.57, 41.58], [-2.73, 1.73, 40.66], [-2.14, 6.27, 39.63], [-0.25, 5.19, 38.05], [-0.49, 0.54, 38.01], [-2.78, 1.81, 34.79], [-1.89, 6.28, 34.78], [0.0, 5.18, 33.19], [-0.57, 0.64, 32.15], [-0.88, 6.88, 31.24], [-1.47, 2.34, 30.19], [-1.35, 4.55, 28.55], [1.25, 5.73, 28.74], [-7.04, 3.94, 53.63], [-4.45, 5.1, 53.6], [-2.52, 3.95, 52.04], [-4.87, 2.82, 50.99], [-3.4, 5.66, 50.08], [-5.75, 4.52, 49.05], [-3.86, 3.44, 47.47], [-2.93, 7.88, 47.43], [-3.47, 5.74, 44.21], [-5.49, 4.53, 44.2], [-3.6, 3.43, 42.61], [-3.02, 7.97, 41.58], [-4.48, 5.14, 40.66], [-6.82, 4.0, 39.63], [-4.93, 2.92, 38.05], [-2.25, 3.95, 38.01], [-4.54, 5.22, 34.79], [-6.57, 4.01, 34.78], [-4.68, 2.91, 33.19], [-2.33, 4.04, 32.15], [-5.55, 4.61, 31.24], [-3.22, 5.75, 30.19], [-3.12, 7.96, 28.5], [-3.45, 3.48, 28.68], [-0.61, 2.8, 53.63], [1.99, 3.96, 53.6], [-10.71, 8.49, 52.04], [-13.06, 7.36, 50.99], [-11.6, 10.2, 50.08], [0.69, 3.38, 49.05], [-12.05, 7.98, 47.47], [-14.05, 6.74, 47.43], [-11.66, 10.28, 44.21], [0.94, 3.39, 44.2], [-11.8, 7.98, 42.61], [0.49, 1.16, 41.58], [1.96, 4.0, 40.66], [-0.38, 2.86, 39.63], [-13.12, 7.46, 38.05], [-10.44, 8.5, 38.01], [1.9, 4.08, 34.79], [-0.13, 2.87, 34.78], [-12.87, 7.46, 33.19], [-10.52, 8.59, 32.15], [0.88, 3.48, 31.24], [-11.4, 10.3, 30.2], [0.4, 1.15, 28.5], [-11.65, 8.04, 28.72]], "relaxed_positions_A": [[-8.79, 9.25, 6.85], [-8.8, 5.56, 8.19], [-10.26, 9.53, 8.57], [-7.33, 9.53, 8.57], [-5.87, 7.82, 8.92], [-8.79, 9.81, 10.3], [-8.78, 6.02, 11.97], [-5.85, 8.05, 13.23], [-4.39, 6.35, 13.69], [-7.31, 6.35, 13.69], [-11.7, 4.66, 14.15], [-8.78, 6.69, 15.41], [-5.85, 8.52, 17.07], [-11.7, 4.87, 18.33], [-7.31, 8.86, 18.79], [-10.24, 8.86, 18.79], [-8.78, 7.16, 19.25], [-8.78, 3.51, 20.51], [-11.74, 5.31, 22.25], [-8.78, 7.3, 23.58], [-7.33, 5.57, 23.89], [-4.4, 5.61, 23.79], [-8.8, 3.88, 24.37], [-5.81, 5.82, 25.56], [-0.02, 3.57, 6.85], [-11.72, 11.24, 8.19], [-1.48, 3.85, 8.57], [1.44, 3.85, 8.57], [-11.72, 7.82, 8.92], [-0.02, 4.13, 10.3], [0.0, 0.34, 11.97], [-11.7, 8.05, 13.23], [-10.24, 6.35, 13.69], [-13.16, 6.35, 13.69], [0.0, 4.66, 14.15], [0.0, 1.01, 15.41], [-11.7, 8.52, 17.07], [0.0, 4.87, 18.33], [1.46, 3.18, 18.79], [-1.46, 3.18, 18.79], [0.0, 1.48, 19.25], [-11.7, 9.19, 20.51], [0.05, 5.39, 22.13], [0.03, 1.73, 23.58], [-13.18, 5.67, 23.98], [-10.26, 5.6, 23.96], [-11.77, 9.7, 24.44], [-11.7, 5.95, 25.69], [-5.87, 3.57, 6.85], [-2.94, 5.56, 8.19], [-7.33, 3.85, 8.57], [-4.41, 3.85, 8.57], [-2.95, 2.14, 8.92], [-5.87, 4.13, 10.3], [-2.93, 6.02, 11.97], [-2.93, 2.37, 13.23], [-1.46, 0.67, 13.69], [-1.46, 6.35, 13.69], [-5.85, 4.66, 14.15], [-2.93, 6.69, 15.41], [-2.93, 2.84, 17.07], [-5.85, 4.87, 18.33], [-4.39, 3.18, 18.79], [-7.31, 3.18, 18.79], [-2.93, 7.16, 19.25], [-2.93, 3.51, 20.51], [-5.92, 5.3, 22.11], [-3.0, 7.36, 23.37], [-1.48, 5.71, 23.79], [1.44, 5.74, 23.92], [-2.88, 3.96, 24.23], [-0.09, 6.13, 25.55], [-10.56, 10.75, 53.64], [-10.89, 6.23, 53.6], [-8.96, 5.08, 52.05], [-8.38, 9.63, 51.0], [-9.84, 6.79, 50.09], [-12.19, 5.65, 49.05], [-10.29, 4.57, 47.47], [-9.37, 9.01, 47.43], [-9.91, 6.87, 44.21], [-11.93, 5.66, 44.2], [-10.04, 4.56, 42.61], [-9.46, 9.11, 41.58], [-10.92, 6.27, 40.66], [-10.33, 10.81, 39.63], [-8.44, 9.73, 38.05], [-8.69, 5.09, 38.02], [-10.98, 6.35, 34.79], [-13.01, 5.14, 34.78], [-8.19, 9.72, 33.19], [-8.77, 5.19, 32.15], [-11.99, 5.74, 31.24], [-9.66, 6.88, 30.2], [-9.56, 9.08, 28.49], [-9.88, 4.6, 28.72], [-8.8, 7.34, 53.64], [-6.21, 8.5, 53.6], [-4.28, 7.36, 52.05], [-6.63, 6.22, 51.0], [-8.09, 3.38, 50.09], [-7.51, 7.92, 49.05], [-5.61, 6.84, 47.47], [-7.62, 5.61, 47.43], [-8.15, 3.46, 44.21], [-7.25, 7.93, 44.2], [-5.36, 6.84, 42.61], [-7.7, 5.7, 41.58], [-6.24, 8.54, 40.66], [-8.58, 7.4, 39.63], [-6.69, 6.32, 38.05], [-4.01, 7.36, 38.02], [-6.3, 8.62, 34.79], [-8.32, 7.41, 34.78], [-6.43, 6.32, 33.19], [-4.09, 7.46, 32.16], [-7.32, 8.02, 31.25], [-7.89, 3.49, 30.21], [-7.81, 5.71, 28.51], [-5.22, 6.89, 28.8], [-2.37, 6.21, 53.64], [-2.7, 1.69, 53.6], [-0.77, 0.54, 52.05], [-0.19, 5.09, 51.0], [-1.65, 2.25, 50.09], [-1.07, 6.79, 49.05], [0.82, 5.71, 47.47], [-1.18, 4.47, 47.43], [-1.72, 2.33, 44.21], [-0.82, 6.8, 44.2], [1.07, 5.7, 42.61], [-1.27, 4.56, 41.58], [-2.73, 1.72, 40.66], [-2.14, 6.27, 39.63], [-0.25, 5.19, 38.05], [-0.5, 0.54, 38.02], [-2.79, 1.8, 34.79], [-1.89, 6.28, 34.78], [0.0, 5.18, 33.19], [-0.58, 0.64, 32.15], [-0.88, 6.88, 31.24], [-1.47, 2.34, 30.2], [-1.36, 4.55, 28.53], [1.24, 5.72, 28.76], [-7.05, 3.94, 53.64], [-4.45, 5.1, 53.6], [-2.52, 3.95, 52.05], [-4.87, 2.81, 51.0], [-3.41, 5.66, 50.09], [-5.75, 4.52, 49.05], [-3.86, 3.44, 47.47], [-2.94, 7.88, 47.43], [-3.47, 5.73, 44.21], [-5.5, 4.52, 44.2], [-3.61, 3.43, 42.61], [-3.02, 7.97, 41.58], [-4.48, 5.13, 40.66], [-6.82, 4.0, 39.63], [-4.93, 2.92, 38.05], [-2.25, 3.95, 38.02], [-4.54, 5.21, 34.79], [-6.57, 4.0, 34.78], [-4.68, 2.91, 33.19], [-2.34, 4.04, 32.15], [-5.56, 4.61, 31.24], [-3.21, 5.74, 30.2], [-3.14, 7.95, 28.45], [-3.45, 3.47, 28.7], [-0.61, 2.8, 53.64], [1.98, 3.96, 53.6], [-10.72, 8.49, 52.05], [-13.06, 7.36, 51.0], [-11.6, 10.2, 50.09], [0.68, 3.38, 49.05], [-12.05, 7.98, 47.47], [-14.05, 6.74, 47.43], [-11.66, 10.28, 44.21], [0.94, 3.39, 44.2], [-11.8, 7.97, 42.61], [0.49, 1.16, 41.58], [1.95, 4.0, 40.66], [-0.39, 2.86, 39.63], [-13.12, 7.46, 38.05], [-10.44, 8.49, 38.02], [1.89, 4.08, 34.79], [-0.13, 2.87, 34.78], [-12.87, 7.45, 33.19], [-10.52, 8.59, 32.16], [0.88, 3.47, 31.25], [-11.4, 10.29, 30.21], [0.38, 1.15, 28.47], [-11.65, 8.02, 28.75]], "largest_force_eV_per_A": 0.042}, "run_times": ["structure search with the learned potential PET-MAD and D3 (192 atoms): 378 s on 16 vCPUs (AMD EPYC).", "r²SCAN+rVV10 potentials and edges of a bulk crystal in our DFT code, 2 runs (6 to 8 atoms): 6 s each on 16 vCPUs (AMD EPYC).", "HSE06 band edges of a bulk crystal in our DFT code, 2 runs (6 to 8 atoms): 11 to 15 s each on 16 vCPUs (AMD EPYC).", "r²SCAN+rVV10 relaxation of a slab in our DFT code, 3 runs (72 to 192 atoms): 105 to 745 s each on 16 vCPUs (AMD EPYC).", "r²SCAN+rVV10 single point of a slab in our DFT code, 3 runs (72 to 192 atoms): 56 to 471 s each on 16 vCPUs (AMD EPYC)."]}